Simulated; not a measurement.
{"formula": "BaGdF5", "space_group": "C2/c", "property": "effective masses", "method": {"name": "r²SCAN without spin–orbit coupling or phonons, as the bare bands' conductivity masses, averaged over each edge's carriers at 300 K", "program": "The DFT code and BoltzTraP2 26.3.1"}, "notes": ["A carrier's mass is the harmonic mean over directions.", "The distance to the next band is the least at one k-point, among the states within 0.1 eV of the edge.", "A density-of-states mass is that of one band with both spins which would hold as many carriers.", "Spin–orbit coupling on its heavy atoms can change the masses markedly.", "The moments are held in their order, which a real crystal may have lost at 300 K. Another order, even of nearly the same energy, can halve or double a heavy mass.", "Values are capped at 50 mₑ. A heavier mass is only rough, and the interpolation's noise can make it far too light.", "Coordinates of k are in the reciprocal axes of the conventional cell.", "The remaining notes are on the crystal's structure and ground state.", "The gap of a halide in r²SCAN is typically 25 to 35% too narrow, by our tests.", "r²SCAN can choose the wrong magnetic order, or give one to a crystal that really has none."], "caution": "Some of these results are doubtful; see the notes after them.", "values": {"electron_mass_mₑ": "over 50", "electron_masses_by_direction_mₑ": {"at 3° from c": "over 50", "at 3° from the normal to the bc plane": "over 50", "along b": "over 50"}, "electron_density_of_states_mass_mₑ": 32, "effective_density_of_conduction_states_at_300_K_per_cm3": 4.6e+21, "conduction_bottom_at": "zone-boundary point k = (0.5, 0.5, 0)", "distance_to_the_next_conduction_band_of_its_spin_eV": 0.0, "distance_to_the_conduction_bottom_of_the_other_spin_eV": 1.21, "hole_mass_mₑ": 14, "hole_masses_by_direction_mₑ": {"at 3° from [10−1]": 7.7, "at 13° from [101]": 15, "along b": "over 50"}, "hole_density_of_states_mass_mₑ": 7.0, "effective_density_of_valence_states_at_300_K_per_cm3": 4.6e+20, "valence_top_at": "Γ", "distance_to_the_next_valence_band_of_its_spin_eV": 0.0, "distance_to_the_valence_top_of_the_other_spin_eV": 0.34}, "structure": {"cell": {"a": 4.453, "b": 16.323, "c": 5.929, "beta": 92.72}, "sites": [["Ba", "4e", 0, 0.1738, 0.25], ["Gd", "4e", 0, 0.4255, 0.25], ["F", "4e", 0, 0.8798, 0.25], ["F", "8f", 0.0107, 0.3145, 0.008], ["F", "8f", 0.2291, 0.4642, 0.5956]], "relaxed_in": "r²SCAN", "starting_structure": "a guess, made by putting other elements into another crystal's structure, and relaxing or resizing it with learned potentials"}, "ground_state": {"method": "r²SCAN", "program": "dft", "energy_above_hull_meV_per_atom": 0, "magnetic_order": "ferromagnetic", "kind_of_order_is_decided_in_this_method": false}, "notes_on_the_results": {"notes": ["Electrons, whose edge lies at the zone-boundary point k = (0.5, 0.5, 0): 75 mₑ at 3° from c, 220 at 3° from the normal to the bc plane and 4100 along b, with a harmonic mean of 170. Their density-of-states mass, that of one band with both spins which would hold as many carriers as all their valleys do, is 32.2 mₑ. At the edge's own wavevector, the next band of its spin lies 0.03 eV higher. Among the states within 0.1 eV of the edge, that vertical distance falls to zero. The other spin's edge lies about 1.21 eV higher.", "Holes, whose edge lies at Γ: 7.68 mₑ at 3° from [10−1], 14.7 at 13° from [101] and 51 along b, with a harmonic mean of 13.8. Their density-of-states mass, that of one band with both spins which would hold as many carriers as all their valleys do, is 6.96 mₑ. At the edge's own wavevector, the next band of its spin lies 0.11 eV lower. Among the states within 0.1 eV of the edge, that vertical distance falls to zero. The other spin's edge lies about 0.34 eV lower.", "HSE06 puts the conduction bottom at Γ, so the electrons' masses may differ from these.", "The conduction bottom is probably gadolinium's empty 4f level, as it chiefly was in 161 of the 162 similar crystals with such heavy electrons whose edges we analysed. The electrons' masses then depend strongly on where that level falls, and in one repeat a second code's was nearly three times as heavy.", "The remaining notes are on the crystal's structure and ground state.", "The magnetic order is undecided, since the lowest states are too close to rank with confidence.", "The gap depends on the order: in r²SCAN and on the same k-points, another state, with opposed spins and no net moment, has a gap that is 0.09 eV wider."], "on_the_method": {"known_error": "We have no test on magnets or on bands as narrow as its electrons' and holes', whose masses depend strongly on the functional, and whose real carriers often hop as small polarons."}}, "run_times": {"this_property": ["r²SCAN single point with band energies, 5 runs (14 atoms, 200 k-points, spin-polarised): from 18 s (bands at 1 k-point) to 59 s (bands at 320 k-points) on 16 vCPUs (Intel Xeon), summing to 3.1 min.", "BoltzTraP2, band interpolation and Boltzmann transport (14 atoms, 28 bands, 347 irreducible k-points): 11 s on 4 vCPUs (AMD EPYC).", "Together these used 51 vCPU-minutes."]}}